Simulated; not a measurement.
{"film": "amorphous In–Ga–Zn oxide (In:Ga:Zn = 3:1:1)", "defect": "an added N₂ molecule", "series": "N₂ molecules in amorphous In–Ga–Zn oxide (In:Ga:Zn = 3:1:1), from site to site", "method": "Plane-wave PAW DFT in our DFT code, at the one k-point (¼, ¼, ¼) and at the film's own fixed lattice. r²SCAN found the structures, with the middle of a smooth cutoff at 330 eV in the searches and then at 540 eV. HSE06, DD-PBE0 and HISS are single points at those structures, at 510 eV. DD-PBE0 has 1/ε∞ = 0.26 of exact exchange, by the film's calculated ε∞, and HISS is a double range-separated hybrid. An even number of electrons was relaxed without spin, and then tested for a lower magnetic state in r²SCAN, but not in the hybrids. \"HSE06, relaxed\" is no single point, but has each structure converged again in HSE06. At each charge DFT relaxed starting structures about the site. Where a first round of those gave a form of the wanted sort, with an even number of electrons, a learned potential proposed more. The lowest form of that sort was taken, which needn't be the lowest in the cell. Where hops were searched, it then settled, step by step, into any lower minimum that it reaches with its charge kept, either over less than 0.2 eV or, if that minimum is no hop away, by a way no higher than its lowest hop. The film wasn't annealed about it. Only whole, neutral N₂ was searched. The first starts lay within about 3.5 Å of the chosen O, and were followed wherever they relaxed to. No dispersion correction was added, which would lower a molecule's energy in the film. Its turning and rattling are treated as harmonic vibrations, which is crude in a wide void. A formation energy counts from the free molecule at rest. The edges are from a 2×2×2 mesh through Γ. Electrons that spread over more than a quarter of the atoms are the band's, and give no value. Atoms' charges and spins, lengths and harmonic wavenumbers are r²SCAN's, the last with all but the defect's own atoms held. A free energy adds the ideal gases, those atoms' modes and an O₂'s spin states, less the chosen O's three modes for each O of the film that those atoms include or replace, and no other change in the film's vibrations or edges. To see whether the glass itself had relaxed, each of r²SCAN's forms was undone and relaxed, which can miss a gain. A form one hop away wasn't, and may include one. It's the end of a hop that was recorded, and others may end lower. In, Ga and Zn count as bonded to O, F or N within 2.65, 2.35 and 2.5 Å, and to Cl within 0.35 more. Two anions are bonded within 2.1 Å, or 2.3 with Cl. A metal's count of O leaves out an added O₂. Its bond to O is broken or made if it passes that length by 0.15 Å on both sides. Coordinates are in Å from the middle of the defect's anions, or from the O that has most of a lone hole, as are a form's distances to the chosen site and to other forms. The film's change leaves out any atom that is added or taken out, with its bonds.", "film's_making": "The film is modelled by 8 cubic, periodic and stoichiometric cells of 168 atoms, with no surface and no hydrogen of their own. A learned potential cooled each from a melt, at 10 K/ps from 1,900 to 700 K, at no pressure. r²SCAN relaxed the cells to zero pressure, though a cube keeps a shear stress of about 1 GPa, and aged them: it put a vacancy (neutral, and +2) or a proton at each O, or a hydride beside each metal atom, relaxed, undid that and relaxed again, and kept any form that was over 0.04 eV lower with no O–O or metal–metal bond. A wider search can still find lower ones. A sputtered or ALD film isn't made so, and its structure may differ.", "known_errors": "At 30 sites of ten such defects in three compositions, r²SCAN's search was repeated with up to twice the starts and other random shakes. Of their 55 forms, 51 kept their energy within 0.05 eV. The other four differed by 0.3 to 0.5 eV (20 to 35% of r²SCAN's mean gap), two each way, so a search can miss a lower form. In cells four times as large, relaxed again in r²SCAN at the lower cutoff and with no new search, 55 formation energies moved by 0.13 eV, and 39 levels by 0.12 (root mean squares; both about 9% of that gap). Those of charged added O, of two holes and of two trapped electrons moved by up to 0.5. At the same structures, 16 r²SCAN levels differed in VASP by 0.04 eV, and 47 formation energies by 0.08 (root mean squares; 3 and 6% of that gap).", "lab_check": "No energy or level of this defect in an amorphous film was compared with a measurement, so those and their trends with composition are unchecked.", "cell": {"atoms": "In42 Ga14 Zn14 O98", "side_Å": 13.01, "film's_density_g/cm³": 6.27}, "site": "cell 4, site 103, an O that was chosen beside its cell's widest void", "cell's_gap_eV": {"r²SCAN": 1.3, "HSE06": 2.39, "DD-PBE0": 3.17, "HISS": 3.3, "HSE06, relaxed": 2.48}, "charges": [{"charge": "0", "starting_structures": "27", "it_is": "an N₂ molecule", "bonds": ["N–N at 1.094 Å"], "its_anions": [{"atom": "N", "its_metals_(and_how_many_O_each_has)": "none", "Bader_charge_e": -0.08}, {"atom": "N", "its_metals_(and_how_many_O_each_has)": "none", "Bader_charge_e": 0.0}], "from_the_chosen_site_Å": 2.41, "film's_change": {"furthest_move": "O by 0.29 Å"}, "atoms_within_3.5_Å_xyz": "N -0.48 0.26 0.07; N 0.48 -0.26 -0.07; O -0.34 -2.47 0.86; O -0.35 1.44 -2.23; O 2.37 1.02 1.20; O -0.80 -1.53 -2.44; O -0.40 2.45 1.87; Ga 1.38 2.50 1.25; Ga -1.74 -1.91 1.83; Zn 1.68 -2.54 1.10; In -2.05 2.17 -1.28; O -1.98 -0.18 2.61; Zn 3.30 0.01 -0.18; In -2.64 -1.59 -1.46; In 1.50 2.25 -2.12", "its_own_atoms'_wavenumbers_cm⁻¹": [2388, 238, 214, 193, 160, 104], "formation_energy_eV": {"r²SCAN": 0.71, "HSE06": 1.04, "DD-PBE0": 1.02, "HISS": 0.87, "HSE06, relaxed": 1.03}, "to_add_for_a_free_energy_eV": {"against": "1 bar of N₂", "100 °C": 0.59}}], "note_on_the_runs": "A run of rough relaxations has up to four, with the time of all and the steps of the longest.", "run_times": ["rough r²SCAN relaxations of a search, in our DFT code, 8 runs (168 to 170 atoms): 106 to 2,252 s each on 4 vCPUs (AMD EPYC, Intel Xeon).", "relaxations with a learned potential, and not DFT (170 atoms): 9 s on one shared H100.", "r²SCAN relaxation and single point, in our DFT code (170 atoms): 239 s on 8 vCPUs (AMD EPYC).", "single points in HSE06, DD-PBE0, HISS, with the search for lower states, in our DFT code (170 atoms): 42 s on one H100.", "HSE06 relaxation and single point, in our DFT code (170 atoms): 36 s on one H100.", "r²SCAN force constants by finite differences, in our DFT code, 2 runs (168 to 170 atoms): 278 to 439 s each on 8 vCPUs (AMD EPYC).", "the molecule N₂ in each method, with its modes, in our DFT code (2 atoms): 130 s on 8 vCPUs (AMD EPYC).", "rough r²SCAN relaxations of a search, in our DFT code (168 atoms): 7 s on one H200.", "r²SCAN relaxation and single point, in our DFT code (168 atoms): 14 s on one H200.", "single points in HSE06, DD-PBE0, HISS, with the search for lower states, in our DFT code (168 atoms): 46 s on one H200.", "HSE06 relaxation and single point, in our DFT code (168 atoms): 28 s on one H200.", "single points in r²SCAN, HSE06, DD-PBE0, HISS, with the search for lower states, in our DFT code (168 atoms): 146 s on one H200.", "single points in HSE06, with the search for lower states, in our DFT code (168 atoms): 36 s on one H200."]}